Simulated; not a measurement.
{"title": "Diffusion of Si through ZrC, as an interstitial", "series": ["Guests in ZrC, between the sites", "Si in conducting carbides, between the sites"], "method": "Plane-wave PAW DFT in our DFT code, in a neutral periodic cell of the ideal crystal, of fixed size, at 0 K, with no zero-point energy or spin–orbit coupling. The learned potential PET-OMat-S 1.0 proposed starting structures, and gives none of the values. r²SCAN relaxed them with quicker settings: a 2×2×2 k-mesh, a smearing of 0.2 eV, coarser grids, larger cores for a host's late metals, and plane waves that fade out around 390 eV. r²SCAN's energies are single points at those structures, on a 5×5×5 mesh (interpolated from a coarser one) with that cutoff at 390 eV and a search for lower electronic and magnetic states, and are extrapolated from a smearing of 0.1 eV to none. PBEsol, RPBE and optB86b-vdW gave single points on the coarse mesh, with spin only where r²SCAN has moments and with those structures stretched to each one's own lattice, and take r²SCAN's correction for the mesh. HSE06 did likewise at r²SCAN's lattice, for r²SCAN's lowest form and highest saddle alone, though a hybrid on so coarse a mesh is unreliable in a conductor.", "search": "The potential found 8 forms and tried 55 paths between them. r²SCAN then made 15 relaxations, screened the saddles that could matter by single points, and made 2 climbing-image elastic bands, from bent starts. No saddle's vibrations were calculated. The search lets the guest push out a host atom that stays near, but adds no other defect to the ideal crystal. This is diffusion through the perfect lattice, while in a real film grain boundaries are often much faster.", "definitions": "The migration barrier is the highest saddle of the lowest path found on which the guest can travel without end, over the defect's lowest form. The highest saddle over the guest's own element is the solution energy plus the barrier. The guest comes from diamond-cubic Si. The host's formation energy takes its carbon from diamond. A relaxation volume is by how much the defect would swell a free crystal, and directions are on the conventional cell's three axes.", "known_errors": "Interstitials' barriers in compounds haven't been checked against measurements. In tests, a final mesh 1.6 times as dense moved 9 barriers by 0.01 eV on average (0.4% of their size, and 0.03 eV at most), and 21 vacancies' formation energies by 0.03 eV on average (1.4% of their size, and 0.13 eV at most). Cells of twice the size moved 14 barriers by 0.09 eV on average (3.0% of their size, and 0.39 eV at most), and 12 vacancies' formation energies by 0.07 eV on average (2.3% of their size, and 0.29 eV at most). VASP in our DFT code's place moved 7 barriers by 0.01 eV on average (0.3% of their size, and 0.02 eV at most), and 4 vacancies' formation energies by 0.01 eV on average (0.3% of their size, and 0.02 eV at most). The search can miss a lower path or form. Of 53 routes that a test searched again, twice as hard and with other potentials, 4 ended with a saddle or a resting form over 0.1 eV lower, and 2 with one that much higher, by up to 23% of the barrier. ", "host": {"name": "ZrC", "structure": "rock salt", "space_group": "Fm-3m (225)", "r²SCAN lattice constants, Å": [4.712, 4.712, 4.712], "r²SCAN bulk modulus, GPa": 230, "supercell": "128 sites, at least 13.33 Å from their images", "formation energy, eV per atom": {"r²SCAN": -1.06, "PBEsol": -0.93, "RPBE": -0.92, "optB86b-vdW": -0.99}, "r²SCAN mean Bader charges, e": {"Zr": 2.0, "C": -2.0}, "r²SCAN chemical potentials, in eV from the pure elements'": {"Zr-rich (where C vacancies cost nothing)": {"Zr": -0.98, "C": -1.14}, "C-rich": {"Zr": -2.13, "C": 0.0}}}, "values": {"migration barrier, eV": {"r²SCAN": 2.26, "PBEsol": 2.17, "RPBE": 2.1, "optB86b-vdW": 2.09, "HSE06": 2.55}, "solution energy, eV": {"r²SCAN": 4.82, "PBEsol": 4.81, "RPBE": 4.78, "optB86b-vdW": 5.0}, "highest saddle over the guest's own element, eV": {"r²SCAN": 7.08, "PBEsol": 6.98, "RPBE": 6.89, "optB86b-vdW": 7.09}, "directions": "That barrier is for travel in all three dimensions.", "agreement": "r²SCAN, PBEsol, RPBE and optB86b-vdW put the migration barrier from 2.09 to 2.26 eV, a spread of 8% of r²SCAN's value."}, "rates": {"about": "Each is log₁₀ of a rate in s⁻¹, as ν exp(−E/kT) with that functional's energy. ν is 8.2 THz, the frequency in a sine-shaped well of the limiting hop's r²SCAN height, length and mass. That leaves out the entropy and the number of equivalent hops, which can add two or more decades, and an error of 0.1 eV is 0.75 decades at 400 °C.", "one interstitial's passages over the highest saddle": {"100 °C": {"r²SCAN": -17.6, "PBEsol": -16.4, "RPBE": -15.5, "optB86b-vdW": -15.3}, "400 °C": {"r²SCAN": -4.0, "PBEsol": -3.3, "RPBE": -2.8, "optB86b-vdW": -2.7}, "800 °C": {"r²SCAN": 2.3, "PBEsol": 2.7, "RPBE": 3.0, "optB86b-vdW": 3.1}}}, "the lowest form, in r²SCAN": {"form": "The guest lies off the sites, 2.02 Å from the nearest.", "guest's nearest atoms' distances, Å": {"C": [1.91, 1.91, 1.91, 1.94], "Zr": [2.4, 2.41, 2.41, 2.41]}, "guest's Bader charge, e": 2.38, "guest's Bader volume, Å³": 4.6, "guest's moment, μB": 0.0, "relaxation volume, Å³": 16.7, "atoms around the guest (x y z from it, Å)": "C -1.12 1.10 1.10; C 1.10 -1.12 1.10; C 1.10 1.10 -1.12; C -1.12 -1.12 -1.12; Zr 1.38 1.38 1.38; Zr -1.40 1.36 -1.40; Zr 1.36 -1.40 -1.40; Zr -1.40 -1.40 1.36"}, "the highest saddle, in r²SCAN": {"on a hop in which": "the guest moves 2.38 Å", "guest's nearest atoms' distances, Å": {"C": [1.76, 1.76], "Zr": [2.25, 2.26]}, "guest's Bader charge, e": 1.67, "guest's Bader volume, Å³": 7.5, "guest's moment, μB": 0.0, "relaxation volume, Å³": 19.2, "atoms around the guest (x y z from it, Å)": "C -1.23 -1.26 0.00; C 1.26 1.23 0.00; Zr -1.59 1.59 0.00; Zr 1.60 -1.60 0.00; C -1.20 1.20 -2.31; C -1.20 1.21 2.31; Zr 1.19 1.17 -2.35; Zr -1.17 -1.19 2.35; Zr -1.18 -1.19 -2.35; Zr 1.19 1.18 2.35; C 1.22 -1.22 -2.32; C 1.22 -1.22 2.32"}, "path": {"about": "Energies here are r²SCAN's with the quicker settings, over form A, which is the lowest with the final ones. These hops can be repeated without end, and each round advances the guest by 1.67 Å along [0 1 -1] on average.", "forms": {"A": {"energy, eV": 0.0, "form": "The guest lies off the sites, 2.02 Å from the nearest."}}, "hops": [{"from": "A", "to": "A", "in which": "the guest moves 2.38 Å", "top, eV": 2.24}]}, "run_times": ["r²SCAN relaxation of the perfect supercell, in our DFT code (128 atoms): 56 s on 16 vCPUs (AMD EPYC).", "r²SCAN single points at the full cutoff, on the fine mesh with a search for lower electronic states, and on the coarse mesh, in our DFT code, 3 runs (128 to 129 atoms): 667 to 3,744 s each on 16 vCPUs (AMD EPYC, Intel Xeon).", "single points in PBEsol, RPBE, optB86b-vdW, in our DFT code, 2 runs (128 to 129 atoms): 83 to 581 s each on 8 vCPUs (AMD EPYC, Intel Xeon).", "relaxations of a reference crystal or molecule in each functional, in our DFT code, 8 runs (2 to 8 atoms): 4 to 13 s each on 8 vCPUs (AMD EPYC).", "a search for forms and paths with the learned potential PET-OMat-S 1.0, which only proposes structures (129 atoms): 609 s on 8 vCPUs (Intel Xeon).", "a stretch of the search for the lowest path, which is many r²SCAN relaxations and elastic bands, in our DFT code (129 atoms): 2,434 s on 16 vCPUs (AMD EPYC).", "single points in HSE06, in our DFT code (129 atoms): 39 s on one H100."]}